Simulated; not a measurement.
{"formula": "CuAl5Se8", "space_group": "C2", "property": "Bader charges", "method": {"name": "r²SCAN, with Bader's analysis of the density", "program": "our DFT code", "known_error": "In our tests on over 100 crystals, our DFT code's and VASP's mean charges of an element differed by 0.01 e in the median, and by about 0.3 e at most, in perchlorates, where our DFT code's match a calculation with all the electrons."}, "notes": ["Sites are numbered by element in the order of the structure's list, and are given only where an element's atoms differ by 0.05 e or more.", "A Bader charge is not an oxidation state: in a salt it's usually smaller, and in an alloy it also counts how the atoms share the space.", "Our own script averages the atoms' charges, and gives any maximum of the density on a bond between two like atoms of a non-metal or metalloid to those atoms.", "The remaining notes are on the crystal's structure and ground state.", "r²SCAN puts Cu's and Ag's filled d levels too high, so such a compound's gap is typically 0.6 to 1.1 eV too narrow, and can close."], "structure": {"cell": {"a": 7.825, "b": 10.919, "c": 7.829, "beta": 90.22}, "sites": [["Cu", "2a", 0, 0, 0], ["Al", "2a", 0, 0.5138, 0], ["Al", "2b", 0, 0.502, 0.5], ["Al", "2b", 0, 0.9884, 0.5], ["Al", "4c", 0.2379, 0.7514, 0.2439], ["Se", "4c", 0.0023, 0.3729, 0.2481], ["Se", "4c", 0.0131, 0.8698, 0.7503], ["Se", "4c", 0.2462, 0.1287, 0.4942], ["Se", "4c", 0.2479, 0.1322, 0.0074]], "relaxed_in": "r²SCAN", "starting_structure": "a guess, made by putting other elements into another crystal's structure, and relaxing or resizing it with learned potentials"}, "values": {"mean_charges_e": {"Cu": 0.41, "Al": 2.21, "Se": -1.43}, "charges_of_unlike_sites_e": {"Se1": -1.49, "Se2": -1.38, "Se3": -1.5, "Se4": -1.36}, "mean_basin_volumes_Å3": {"Cu": 15.3, "Al": 6.4, "Se": 35.9}}, "ground_state": {"method": "r²SCAN", "program": "our DFT code", "energy_above_hull_meV_per_atom": 0, "magnetic_order": "none"}, "run_times": {"this_property": ["Our DFT code, r²SCAN single point with Bader charges (14 atoms, 128 k-points): 19 s on 16 vCPUs (AMD EPYC)."]}}